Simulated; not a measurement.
{"formula": "KCmMo2O8", "space_group": "I-4", "property": "effective masses", "method": {"name": "r²SCAN without spin–orbit coupling or phonons, as the bare bands' conductivity masses, averaged over each edge's carriers at 300 K", "program": "The DFT code and BoltzTraP2 26.3.1"}, "notes": ["A carrier's mass is the harmonic mean over directions.", "The distance to the next band is the least at one k-point, among the states within 0.1 eV of the edge.", "The masses are averaged over magnetic domains.", "The moments are held in their order, which a real crystal may have lost at 300 K. Another order, even of nearly the same energy, can halve or double a heavy mass.", "Values are capped at 50 mₑ. A heavier mass is only rough, and the interpolation's noise can make it far too light.", "In reality an actinide's 5f bands are much changed by spin–orbit coupling and by correlation, which are left out, so the figures for any edge that is made of them are only a rough guide.", "The remaining notes are on the crystal's structure and ground state.", "Nearly all the compounds of Cm from which the hull is built are copies of like elements' compounds, so a missing competing phase is likelier than usual.", "In a wide-gap oxide of Ti, V, Nb, Ta, Mo or W, the gap in r²SCAN is typically 0 to 15% below the measured edge of absorption, by our tests.", "With spin–orbit coupling a gap in r²SCAN is usually too narrow, so it needn't be nearer the real one than the gap without.", "r²SCAN can choose the wrong magnetic order, or give one to a crystal that really has none."], "caution": "Some of these results are doubtful; see the notes after them.", "structure": {"cell": {"a": 5.37, "c": 11.821}, "sites": [["K", "2a", 0, 0, 0], ["Cm", "2c", 0, 0.5, 0.25], ["Mo", "2b", 0, 0, 0.5], ["Mo", "2d", 0, 0.5, 0.75], ["O", "8g", 0.1252, 0.2386, 0.4128], ["O", "8g", 0.1587, 0.7355, 0.8266]], "relaxed_in": "r²SCAN", "starting_structure": "a guess, made by putting other elements into another crystal's structure, with its cell estimated from like compounds, by learned potentials and a fit to DFT's volumes"}, "values": {"electron_mass_mₑ": 2.0, "electron_masses_by_direction_mₑ": {"in the ab plane": 1.4, "along c": 12}, "electron_density_of_states_mass_mₑ": 2.7, "effective_density_of_conduction_states_at_300_K_per_cm3": 1.1e+20, "distance_to_the_next_conduction_band_of_its_spin_eV": 0.17, "hole_mass_mₑ": 17, "hole_masses_by_direction_mₑ": {"in the ab plane": 13, "along c": "over 50"}, "hole_density_of_states_mass_mₑ": 14, "effective_density_of_valence_states_at_300_K_per_cm3": 1.4e+21, "distance_to_the_next_valence_band_of_its_spin_eV": 0.03}, "ground_state": {"method": "r²SCAN", "program": "dft", "energy_above_hull_meV_per_atom": 10, "magnetic_order": "antiferromagnetic"}, "notes_on_the_results": {"notes": ["Holes: 13.0 mₑ in the ab plane and 57 along c, with a harmonic mean of 17.5. Their density-of-states mass, with all bands and valleys, is 14.3 mₑ. At the edge's own wavevector, the next band of its spin lies 0.11 eV lower. Among the states within 0.1 eV of the edge, that vertical distance falls to about 0.03 eV.", "The magnetic cell is twice as large as the crystal's primitive cell. That folds the bands, so the next band can be the same one, brought from another wavevector.", "The remaining notes are on the crystal's structure and ground state.", "The crystal lies 10 meV per atom above another structure of this formula, one built by analogy with a form of KSmMo₂O₈, in space group Pbcn."], "on_the_method": {"known_error": "We have no test on magnets or on bands as narrow as its holes', whose masses depend strongly on the functional, and whose real carriers often hop as small polarons."}}, "run_times": {"this_property": ["r²SCAN single point with band energies, 5 runs (24 atoms, 128 k-points, spin-polarised): from 1.8 min (bands at 91 k-points) to 6.2 min (bands at 320 k-points) on 16 vCPUs, summing to 18 min.", "BoltzTraP2, band interpolation and Boltzmann transport (24 atoms, 22 bands, 368 irreducible k-points): 8 s on 4 vCPUs (AMD EPYC).", "Together these used 4.8 vCPU-hours."]}}